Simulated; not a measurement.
{"property": "segregation of a dopant, solute or vacancy to a planar fault", "host": "GaSb", "host_structure": "zinc-blende", "fault": "antiphase boundary on (1 1 0)", "guest": "interstitial H, at a charge of +1", "series": ["Interstitials at the antiphase boundary on (1 1 0) in zinc-blende GaSb"], "definition": "A segregation energy is that of the cell with the guest at a site, less that with it at the reference, 6.5 Å from the fault's middle. A negative one means that the fault binds the guest. The two elements change places across the boundary, so that as built like atoms bond, as many of each. The cell has a uniform background of opposite charge, and no free carriers. The record is for this charge alone, which needn't be the stable one.", "method": "r²SCAN, with plane waves and PAW, in a fixed periodic cell of 128 sites, in which the faults lie 17 Å apart and the guest 10.6 Å from its images. The learned potential PET-MAD, which knows no charge, relaxed 30 starts, in the empty spheres and bonds near the fault and far from it. r²SCAN relaxed every atom from 18 starts, among them the potential's lowest forms, shaken and without symmetry. The plane waves faded out smoothly about a cutoff of 510 eV, with Gaussian smearing of 0.01 eV, and energies are taken to zero width. The k-mesh was 2×2×1, shifted off Γ. The DFT code's search for lower electronic states ran on each final structure, and included magnetic ones. HSE06 and PBEsol repeated the main sites as single points on r²SCAN's structures, at 480 and 480 eV. The structures were scaled by 0.997 for PBEsol, which brings the pure host to that functional's own volume. There is no spin–orbit coupling, and no vibration or temperature. Neighbours are listed out to 3.24 Å, or to 1.22 times the nearest one's distance if that is more.", "known_errors": "No segregation energy has been checked against a measurement. Wider or longer cells moved ten guests' energies by 0.003 eV (3%) on average, and at most by 0.019. A search with about three times the starts, and harder shakes, changed one of 32 cases drawn at random by over 0.01 eV: an interstitial H, by 0.08. None of those guests had a lone pair.", "segregation_energy_on_the_lowest_site_found_in_the_fault's_own_layers_eV": {"r2SCAN": -0.666, "HSE06": -0.689, "PBEsol": -0.563}, "agreement": "The methods agree on the sign. They span 0.126, or 20% of their mean size.", "sites": [{"height_ang": 0.0, "segregation_energy_eV": {"r2SCAN": -0.666, "HSE06": -0.689, "PBEsol": -0.563}, "r2SCAN": {"neighbours_ang": "2 Ga at 1.671", "bader_charge_e": -0.45, "gap_on_a_mesh_that_misses_the_band_edges_eV": 1.03}}, {"height_ang": 0.0, "segregation_energy_eV": {"r2SCAN": 0.441}, "r2SCAN": {"neighbours_ang": "2 Sb at 1.859", "bader_charge_e": -0.34, "gap_on_a_mesh_that_misses_the_band_edges_eV": 0.2}}, {"height_ang": -1.02, "segregation_energy_eV": {"r2SCAN": -0.005}, "r2SCAN": {"neighbours_ang": "1 Sb at 1.765, 1 Ga at 1.800", "bader_charge_e": -0.38, "gap_on_a_mesh_that_misses_the_band_edges_eV": 0.82}}, {"height_ang": -2.14, "segregation_energy_eV": {"r2SCAN": 0.036}, "r2SCAN": {"neighbours_ang": "1 Sb at 1.781, 1 Ga at 1.786", "bader_charge_e": -0.38, "gap_on_a_mesh_that_misses_the_band_edges_eV": 0.72}}, {"height_ang": -2.15, "segregation_energy_eV": {"r2SCAN": -0.028}, "r2SCAN": {"neighbours_ang": "1 Sb at 1.762, 1 Ga at 1.801", "bader_charge_e": -0.38, "gap_on_a_mesh_that_misses_the_band_edges_eV": 0.9}}, {"height_ang": -3.24, "segregation_energy_eV": {"r2SCAN": 0.007}, "r2SCAN": {"neighbours_ang": "1 Sb at 1.770, 1 Ga at 1.780", "bader_charge_e": -0.38, "gap_on_a_mesh_that_misses_the_band_edges_eV": 0.74}}, {"height_ang": -4.3, "segregation_energy_eV": {"r2SCAN": 0.019}, "r2SCAN": {"neighbours_ang": "1 Sb at 1.771, 1 Ga at 1.788", "bader_charge_e": -0.38, "gap_on_a_mesh_that_misses_the_band_edges_eV": 0.78}}, {"height_ang": -4.39, "segregation_energy_eV": {"r2SCAN": -0.011}, "r2SCAN": {"neighbours_ang": "1 Ga at 1.772, 1 Sb at 1.777", "bader_charge_e": -0.38, "gap_on_a_mesh_that_misses_the_band_edges_eV": 0.82}}, {"height_ang": -5.42, "segregation_energy_eV": {"r2SCAN": 0.014}, "r2SCAN": {"neighbours_ang": "1 Sb at 1.767, 1 Ga at 1.785", "bader_charge_e": -0.38, "gap_on_a_mesh_that_misses_the_band_edges_eV": 0.81}}, {"height_ang": -6.48, "role": "the reference", "stands_at_eV": 0.0, "r2SCAN": {"neighbours_ang": "1 Sb at 1.770, 1 Ga at 1.790", "bader_charge_e": -0.38, "gap_on_a_mesh_that_misses_the_band_edges_eV": 0.84}}, {"height_ang": -7.59, "segregation_energy_eV": {"r2SCAN": 0.013}, "r2SCAN": {"neighbours_ang": "1 Sb at 1.767, 1 Ga at 1.784", "bader_charge_e": -0.38, "gap_on_a_mesh_that_misses_the_band_edges_eV": 0.83}}, {"height_ang": 7.59, "segregation_energy_eV": {"r2SCAN": 0.961}, "r2SCAN": {"neighbours_ang": "1 Ga at 1.612, 1 Ga at 2.686, 1 Ga at 2.700, 1 Ga at 2.725, 2 Sb at 3.078, 1 Sb at 3.082, 2 Sb at 3.139, 1 Sb at 3.144", "bader_charge_e": -0.44, "gap_on_a_mesh_that_misses_the_band_edges_eV": 0.0}}, {"height_ang": -8.63, "segregation_energy_eV": {"r2SCAN": 0.005}, "r2SCAN": {"neighbours_ang": "1 Sb at 1.771, 1 Ga at 1.785", "bader_charge_e": -0.38, "gap_on_a_mesh_that_misses_the_band_edges_eV": 0.84}}], "clean_fault_r2SCAN": {"energy_mJ_per_m2": 197, "expansion_along_the_normal_ang": 0.016, "volume_for_each_site_ang3": 28.85}, "perfect_crystal_r2SCAN": {"space_group": "F-43m (216)", "unstrained_cell_to_which_the_indices_refer": {"a_ang": 6.132, "b_ang": 6.132, "c_ang": 6.132, "alpha": 90.0, "beta": 90.0, "gamma": 90.0}, "bulk_modulus_at_fixed_shape_and_sites_GPa": 54, "unstrained_gap_eV": 0.42}, "structures_r2SCAN": {"about": "The atoms are those nearest the guest, in Å from it, with z along the fault's normal.", "cell_ang": [[8.673, -6.132, 0.0], [8.673, 6.132, 0.0], [0.0, 0.0, 34.723]], "at_a_height_of_0.0_ang": ["H 0.000 0.000 0.000", "Ga 0.000 -0.974 1.357", "Ga 0.000 0.975 -1.357", "Sb 0.000 -0.733 -3.346", "Sb 0.000 0.734 3.347", "Sb 2.246 -2.331 1.189", "Sb -2.246 2.332 -1.189", "Sb 2.246 2.332 -1.189", "Sb -2.246 -2.331 1.190", "Ga -4.357 0.689 -1.004", "Ga 4.357 -0.689 1.005", "Ga 4.357 0.689 -1.004", "Ga -4.357 -0.689 1.005", "Ga 2.194 -2.233 -3.298", "Ga -2.194 -2.233 -3.298", "Ga -2.195 2.233 3.298", "Ga 2.194 2.234 3.298", "Sb 2.159 -3.871 -1.188", "Sb -2.160 -3.871 -1.188", "Sb -2.160 3.871 1.188", "Sb 2.159 3.872 1.188"], "at_the_reference": ["H 0.000 0.000 0.000", "Sb -0.001 -0.995 -1.463", "Ga -0.001 1.046 1.453", "Sb -0.001 -0.770 3.329", "Sb 2.227 2.373 1.080", "Sb -2.229 2.373 1.080", "Ga 2.259 -2.378 -1.145", "Ga -2.261 -2.378 -1.145", "Ga 0.000 0.827 -3.414", "Ga 2.195 -2.266 3.226", "Ga -2.197 -2.266 3.226", "Sb 2.164 -3.827 1.067", "Sb -2.166 -3.827 1.067", "Ga 4.344 0.757 1.069", "Ga -4.346 0.757 1.069", "Sb 4.344 -0.747 -1.127", "Sb -4.345 -0.747 -1.127", "Ga -2.155 3.853 -1.132", "Ga 2.154 3.853 -1.132", "Sb 2.183 2.315 -3.297", "Sb -2.183 2.315 -3.297"]}, "run_times": ["r²SCAN relaxation of the perfect crystal, in the DFT code (2 atoms): 9 s on 8 vCPUs (AMD EPYC).", "a search of a boundary's structures on the learned potential PET-MAD (32 atoms): 48 s on 16 vCPUs (AMD EPYC).", "r²SCAN relaxation of a fault, with single points of it and of the perfect crystal, in the DFT code (32 atoms): 424 s on 16 vCPUs (Intel Xeon).", "a search of a guest's sites and forms on the learned potential PET-MAD (128 atoms): 126 s on 16 vCPUs (AMD EPYC).", "r²SCAN runs of the wide cell without a guest, in the DFT code, 2 runs (128 atoms): 29 to 250 s each on 16 vCPUs (Intel Xeon).", "r²SCAN relaxation and single point of a guest at one site, in the DFT code, 18 runs (129 atoms): 379 to 2,247 s each on 16 vCPUs (AMD EPYC, Intel Xeon).", "HSE06 single points on r²SCAN's structures, in the DFT code (129 atoms): 1,467 s on 32 vCPUs (Intel Xeon).", "PBEsol search for the perfect crystal's volume, in the DFT code (2 atoms): 5 s on 8 vCPUs (AMD EPYC).", "PBEsol single points on r²SCAN's structures, in the DFT code, 2 runs (129 atoms): 356 to 359 s each on 16 vCPUs (AMD EPYC, Intel Xeon)."]}